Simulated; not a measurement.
{"material": "Cmc2₁ Si₂N₂O(110) on Pbcn CaNb₂O₆(010)", "family": "junctions of semiconductors and insulators", "design": {"substrate": "CaNb2O6", "film": "Si2N2O", "fit": 1}, "method": "One abrupt interface between two stoichiometric slabs in vacuum, at 0 K, with the film strained to the substrate. Indices are on the axes of each space group's standard setting. Each crystal was relaxed beforehand in r²SCAN+rVV10 in VASP. The learned potential PET-MAD ranked its faces and endings, and with D3 chose the arrangement, and but for magnetic metals and some other magnets set the film's thinning and inner displacements and each slab's far face, which DFT holds as they are. r²SCAN+rVV10 in our DFT code (PAW, 480 eV, dipole correction) relaxed up to 6 Å on each side of the interface, and the same atoms of each slab alone, for up to three pairs of endings. The values are those of the pair with the highest work of separation less the cost of its two cuts, which is the potential's less what the bare slabs gain in DFT. Band edges are those of the unstrained bulk crystals in HSE06, plus any spin–orbit shift from r²SCAN in VASP, lined up by the atoms' potentials in each slab's middle, and followed to the interface along any field there.", "check_against_measurements": {"summary": "The valence offsets were compared with published measurements on 103 pairs, whatever face was measured, and the conduction offsets on 40, many of them derived from measured gaps. They were 0.91 and 0.93 eV off (root mean square). Half of the valence offsets were within 0.38 eV, but 19 missed by over 1 eV, and the worst by 3.9 eV. Sorted afterwards, those with a face that is said to be made neutral by a partly filled plane, or with a warning of a field, did no better than predicting no change, and those with a gap of over 6 eV were about 1.2 eV off. The work and the dipole are unchecked. About a fifth of the library was added after this comparison: most of its magnets, ordered alloys and semimetals, every crystal of over 24 atoms, and those with Pr, Nd or a noble gas.", "properties": {"valence offset": {"bar": "missed, with a mean error in a change of 0.92 eV, against a bar of 0.35 and 1.76 for predicting no change", "least_change_taken_as_resolved": "0.95 eV"}, "conduction offset": {"bar": "missed, with a mean error in a change of 0.70 eV, against a bar of 0.35 and 1.42 for predicting no change", "least_change_taken_as_resolved": "0.95 eV"}}}, "warnings": ["Only those faces of CaNb₂O₆ that have small cells were tried, so it may have one of lower energy.", "Nothing tests how far the two crystals would react in time, or whether this interface could be grown. Other faces, endings or oxygen contents can give very different values."], "substrate": {"formula": "CaNb2O6", "space_group": "Pbcn", "lattice_lengths_A": [14.981, 5.737, 5.206], "face": "(010)", "cells_in_the_ending": 1, "outer_planes_before_relaxing": "O₄, Nb₂O₂ at 0.5 Å, Ca₂ at 1.0 Å, Nb₂O₂ at 1.5 Å", "on_the_relaxed_bare_face": "each element's outermost atom lies at a depth of 0.0 Å for O, 1.0 Å for Ca and 1.0 Å for Nb", "hse06_gap_eV": 5.28, "r2scan_rvv10_gap_without_spin_orbit_coupling_eV": 4.18, "spin_orbit_coupling_included": true, "bare_ionisation_energy_eV": 8.63, "bare_electron_affinity_eV": 3.35}, "film": {"formula": "Si2N2O", "space_group": "Cmc2_1", "lattice_lengths_A": [8.874, 5.489, 4.849], "face": "(110)", "cells_in_the_ending": 1, "outer_planes_before_relaxing": "SiN, O at 0.6 Å, N at 1.2 Å, Si₂ at 1.6 Å", "on_the_relaxed_bare_face": "each element's outermost atom lies at a depth of 0.0 Å for N, 0.4 Å for Si and 0.5 Å for O", "note": "The lattice lengths are the unstrained crystal's, and the bare levels the strained film's.", "hse06_gap_eV": 6.65, "r2scan_rvv10_gap_without_spin_orbit_coupling_eV": 5.54, "spin_orbit_coupling_included": false, "bare_ionisation_energy_eV": 7.89, "bare_electron_affinity_eV": 1.24}, "fit": "3 cells of Si₂N₂O(110) on 1 of CaNb₂O₆(010), with [1-10] along [001], in 78.0 Å² and 246 atoms; the film is strained by +3.0% and −0.2% in the plane and −0.5% along its normal", "values": {"valence_offset_eV": 1.74, "conduction_offset_eV": 3.11, "work_of_separation_J_per_m2": 2.24, "shortest_distance_across_A": 1.64, "interface_dipole_eV": 1.0, "alignment": "staggered (type II), with the lower conduction edge in CaNb₂O₆ and the higher valence edge in Si₂N₂O"}, "standard_errors": {}, "definitions": {"valence_offset_eV": "The film's valence edge less the substrate's.", "conduction_offset_eV": "The film's conduction edge less the substrate's.", "work_of_separation_J_per_m2": "The energy to part the interface into two relaxed slabs, with the film still strained.", "shortest_distance_across_A": "The shortest distance between an atom of the substrate and one of the film.", "interface_dipole_eV": "How far joining raises the film's levels against the substrate's, from where a common vacuum level puts them."}, "search": ["the learned potential PET-MAD, with D3's dispersion, relaxed 32 placings, and has a work of separation of 2.30 J/m² for this one", "CaNb₂O₆ ends, before relaxing and in one cell of its face, in O₄, Nb₂O₂ at 0.5 Å, Ca₂ at 1.0 Å, Nb₂O₂ at 1.5 Å", "Si₂N₂O ends, before relaxing and in one cell of its face, in SiN, O at 0.6 Å, N at 1.2 Å, Si₂ at 1.6 Å"], "other_endings": [], "bonding": "shortest distance across 1.64 Å (Si–O, the film's atom first); contacts within 1.17 times their covalent radii and 0.7 Å of both atoms' shortest: Si–O 3.8 per nm² at 1.64–1.70 Å, N–Nb 2.6 per nm² at 2.08–2.12 Å, N–Ca 1.3 per nm² at 2.35 Å", "structure": {"cell_A": [[5.206, 0.0, 0.0], [0.0, 14.981, 0.0], [0.0, 0.0, 51.2]], "symbols": "O O O O O O Nb Nb Ca Ca Nb Nb O O O O O O O O O O O O Nb Nb Ca Ca Nb Nb O O O O O O O O O O O O Nb Nb Ca Ca Nb Nb O O O O O O O O O O O O Nb Nb Ca Ca Nb Nb O O O O O O O O O O O O Nb Nb Ca Ca Nb Nb O O O O O O O O O O O O Nb Nb Ca Ca Nb Nb O O O O O O O O O O O O Nb Nb Ca Ca Nb Nb O O O O O O N Si O N Si Si N O Si N N Si O N Si Si N O Si N N Si O N Si Si N O Si N N Si O N Si Si N O Si N N Si O N Si Si N O Si N N Si O N Si Si N O Si N N Si O N Si Si N O Si N N Si O N Si Si N O Si N N Si O N Si Si N O Si N N Si O N Si Si N O Si N N Si O N Si Si N O Si N N Si O N Si Si N O Si N", "substrate_atoms": 126, "positions_from_the_learned_potential_A": [[2.27, 13.39, 6.75], [0.32, 1.59, 6.75], [3.01, 8.97, 6.99], [4.8, 6.01, 6.99], [4.85, 11.35, 7.19], [2.95, 3.64, 7.19], [1.14, 12.49, 7.78], [1.45, 2.49, 7.77], [1.3, 7.49, 7.76], [3.9, 14.98, 7.95], [3.77, 10.05, 8.17], [4.03, 4.93, 8.18], [2.17, 11.18, 8.69], [0.43, 3.8, 8.69], [0.38, 13.77, 8.79], [2.22, 1.21, 8.79], [0.05, 9.01, 8.83], [2.56, 5.98, 8.84], [5.18, 6.03, 9.68], [2.63, 8.95, 9.68], [4.76, 1.37, 9.81], [3.04, 13.61, 9.81], [3.14, 3.83, 10.08], [4.67, 11.15, 10.08], [1.46, 5.07, 10.39], [1.15, 9.91, 10.39], [1.3, 14.98, 10.59], [3.9, 7.49, 10.91], [4.15, 2.49, 11.07], [3.66, 12.5, 11.07], [0.61, 3.67, 11.42], [2.0, 11.31, 11.42], [2.09, 6.21, 11.61], [0.51, 8.78, 11.61], [2.68, 1.48, 11.78], [5.13, 13.5, 11.78], [2.54, 13.5, 12.55], [0.06, 1.48, 12.55], [3.09, 8.82, 12.7], [4.72, 6.16, 12.7], [4.56, 11.34, 12.95], [3.25, 3.64, 12.95], [1.04, 12.51, 13.24], [1.56, 2.47, 13.24], [1.3, 7.49, 13.45], [3.9, 0.0, 13.74], [3.64, 9.96, 13.96], [4.16, 5.02, 13.96], [1.96, 11.13, 14.24], [0.65, 3.85, 14.24], [0.49, 13.65, 14.49], [2.11, 1.33, 14.49], [5.15, 8.97, 14.64], [2.66, 6.01, 14.64], [0.06, 6.01, 15.42], [2.54, 8.97, 15.42], [4.72, 1.33, 15.57], [3.09, 13.65, 15.57], [3.25, 3.85, 15.82], [4.56, 11.13, 15.82], [1.56, 5.02, 16.11], [1.04, 9.96, 16.11], [1.3, 0.0, 16.32], [3.9, 7.49, 16.61], [4.16, 2.47, 16.82], [3.64, 12.51, 16.82], [0.65, 3.64, 17.11], [1.96, 11.34, 17.11], [2.11, 6.16, 17.36], [0.49, 8.82, 17.36], [2.66, 1.48, 17.51], [5.15, 13.5, 17.51], [2.54, 13.5, 18.29], [0.06, 1.48, 18.29], [3.09, 8.82, 18.44], [4.72, 6.16, 18.44], [4.56, 11.34, 18.69], [3.25, 3.64, 18.69], [1.04, 12.51, 18.97], [1.56, 2.47, 18.97], [1.3, 7.49, 19.19], [3.9, 0.0, 19.48], [3.64, 9.96, 19.69], [4.16, 5.02, 19.69], [1.96, 11.13, 19.98], [0.65, 3.85, 19.98], [0.49, 13.65, 20.23], [2.11, 1.33, 20.23], [5.15, 8.97, 20.38], [2.66, 6.01, 20.38], [0.03, 6.0, 21.2], [2.55, 8.98, 21.17], [4.69, 1.27, 21.42], [3.11, 13.63, 21.27], [3.24, 3.82, 21.53], [4.58, 11.15, 21.56], [1.56, 5.04, 21.81], [1.07, 10.02, 21.82], [1.35, 14.93, 22.03], [3.91, 7.54, 22.4], [4.08, 2.47, 22.58], [3.67, 12.53, 22.56], [0.61, 3.63, 22.89], [2.01, 11.35, 22.89], [2.12, 6.19, 23.04], [0.47, 8.86, 23.03], [2.55, 1.58, 23.29], [5.14, 13.55, 23.25], [2.52, 13.6, 23.93], [5.14, 1.57, 24.22], [3.14, 8.83, 24.26], [4.76, 6.18, 24.35], [4.72, 11.36, 24.49], [3.03, 3.86, 24.3], [1.07, 12.57, 24.73], [1.38, 2.67, 24.69], [1.28, 7.61, 24.75], [3.84, 14.87, 25.24], [3.92, 9.86, 25.51], [3.96, 4.99, 25.44], [2.39, 11.6, 25.92], [0.38, 3.91, 25.71], [0.44, 13.69, 25.91], [2.41, 1.78, 26.02], [0.19, 9.04, 26.03], [2.79, 6.58, 26.02], [3.89, 7.07, 44.45], [4.25, 8.57, 44.03], [0.53, 9.14, 43.94], [3.09, 9.57, 43.36], [3.32, 11.29, 43.09], [1.66, 8.77, 42.8], [1.85, 7.06, 42.5], [4.42, 6.43, 41.86], [0.76, 11.25, 41.4], [1.17, 9.56, 41.34], [0.92, 7.06, 39.88], [1.3, 8.76, 39.81], [2.81, 8.98, 39.27], [0.19, 9.56, 38.74], [0.44, 11.26, 38.42], [3.98, 8.76, 38.16], [4.22, 7.07, 37.84], [1.61, 6.48, 37.32], [3.12, 11.26, 36.77], [3.5, 9.56, 36.7], [3.23, 7.07, 35.24], [3.62, 8.76, 35.17], [5.14, 8.98, 34.62], [2.52, 9.56, 34.1], [2.76, 11.26, 33.78], [1.1, 8.76, 33.52], [1.34, 7.07, 33.2], [3.94, 6.48, 32.68], [0.24, 11.26, 32.12], [0.64, 9.57, 32.05], [0.35, 7.08, 30.6], [0.69, 8.79, 30.51], [2.16, 9.01, 29.86], [4.75, 9.59, 29.51], [4.94, 11.28, 29.16], [3.39, 8.79, 28.81], [3.63, 7.09, 28.6], [1.0, 6.43, 28.0], [2.4, 11.23, 27.55], [3.0, 9.65, 27.38], [3.89, 12.06, 44.45], [4.25, 13.56, 44.03], [0.53, 14.14, 43.94], [3.09, 14.57, 43.36], [3.32, 1.3, 43.09], [1.66, 13.76, 42.8], [1.85, 12.06, 42.5], [4.42, 11.42, 41.86], [0.76, 1.27, 41.4], [1.17, 14.55, 41.34], [0.92, 12.06, 39.88], [1.3, 13.75, 39.81], [2.81, 13.97, 39.27], [0.19, 14.56, 38.74], [0.44, 1.27, 38.42], [3.98, 13.76, 38.16], [4.22, 12.06, 37.84], [1.61, 11.47, 37.32], [3.12, 1.27, 36.77], [3.5, 14.56, 36.7], [3.23, 12.06, 35.24], [3.62, 13.75, 35.17], [5.14, 13.97, 34.62], [2.52, 14.56, 34.1], [2.76, 1.27, 33.78], [1.1, 13.76, 33.52], [1.34, 12.06, 33.2], [3.94, 11.47, 32.68], [0.24, 1.27, 32.12], [0.62, 14.56, 32.07], [0.28, 12.07, 30.6], [0.7, 13.76, 30.52], [2.21, 13.96, 29.98], [4.78, 14.56, 29.49], [4.99, 1.27, 29.17], [3.35, 13.8, 28.81], [3.55, 12.09, 28.53], [0.9, 11.49, 28.05], [2.46, 1.21, 27.6], [2.96, 14.63, 27.42], [3.89, 2.07, 44.45], [4.25, 3.57, 44.03], [0.53, 4.15, 43.94], [3.09, 4.58, 43.36], [3.32, 6.29, 43.09], [1.66, 3.77, 42.8], [1.85, 2.07, 42.5], [4.42, 1.44, 41.86], [0.76, 6.26, 41.4], [1.17, 4.56, 41.34], [0.92, 2.07, 39.88], [1.3, 3.76, 39.81], [2.81, 3.98, 39.27], [0.19, 4.57, 38.74], [0.44, 6.26, 38.42], [3.98, 3.77, 38.16], [4.22, 2.07, 37.84], [1.61, 1.48, 37.32], [3.12, 6.27, 36.77], [3.5, 4.57, 36.7], [3.23, 2.07, 35.24], [3.62, 3.77, 35.17], [5.14, 3.98, 34.62], [2.52, 4.57, 34.1], [2.76, 6.26, 33.78], [1.1, 3.77, 33.52], [1.34, 2.07, 33.2], [3.94, 1.48, 32.68], [0.25, 6.27, 32.12], [0.65, 4.58, 32.06], [0.33, 2.08, 30.61], [0.74, 3.77, 30.52], [2.21, 4.02, 29.9], [4.82, 4.59, 29.51], [5.05, 6.27, 29.16], [3.44, 3.78, 28.84], [3.59, 2.09, 28.58], [0.94, 1.55, 28.06], [2.56, 6.19, 27.59], [3.17, 4.62, 27.4]], "relaxed_positions_A": [[2.27, 13.39, 6.75], [0.32, 1.59, 6.75], [3.01, 8.97, 6.99], [4.8, 6.01, 6.99], [4.85, 11.35, 7.19], [2.95, 3.64, 7.19], [1.14, 12.49, 7.78], [1.45, 2.49, 7.77], [1.3, 7.49, 7.76], [3.9, 14.98, 7.95], [3.77, 10.05, 8.17], [4.03, 4.93, 8.18], [2.17, 11.18, 8.69], [0.43, 3.8, 8.69], [0.38, 13.77, 8.79], [2.22, 1.21, 8.79], [0.05, 9.01, 8.83], [2.56, 5.98, 8.84], [5.18, 6.03, 9.68], [2.63, 8.95, 9.68], [4.76, 1.37, 9.81], [3.04, 13.61, 9.81], [3.14, 3.83, 10.08], [4.67, 11.15, 10.08], [1.46, 5.07, 10.39], [1.15, 9.91, 10.39], [1.3, 14.98, 10.59], [3.9, 7.49, 10.91], [4.15, 2.49, 11.07], [3.66, 12.5, 11.07], [0.61, 3.67, 11.42], [2.0, 11.31, 11.42], [2.09, 6.21, 11.61], [0.51, 8.78, 11.61], [2.68, 1.48, 11.78], [5.13, 13.5, 11.78], [2.54, 13.5, 12.55], [0.06, 1.48, 12.55], [3.09, 8.82, 12.7], [4.72, 6.16, 12.7], [4.56, 11.34, 12.95], [3.25, 3.64, 12.95], [1.04, 12.51, 13.24], [1.56, 2.47, 13.24], [1.3, 7.49, 13.45], [3.9, 0.0, 13.74], [3.64, 9.96, 13.96], [4.16, 5.02, 13.96], [1.96, 11.13, 14.24], [0.65, 3.85, 14.24], [0.49, 13.65, 14.49], [2.11, 1.33, 14.49], [5.15, 8.97, 14.64], [2.66, 6.01, 14.64], [0.06, 6.01, 15.42], [2.54, 8.97, 15.42], [4.72, 1.33, 15.57], [3.09, 13.65, 15.57], [3.25, 3.85, 15.82], [4.56, 11.13, 15.82], [1.56, 5.02, 16.11], [1.04, 9.96, 16.11], [1.3, 0.0, 16.32], [3.9, 7.49, 16.61], [4.16, 2.47, 16.82], [3.64, 12.51, 16.82], [0.65, 3.64, 17.11], [1.96, 11.34, 17.11], [2.11, 6.16, 17.36], [0.49, 8.82, 17.36], [2.66, 1.48, 17.51], [5.15, 13.5, 17.51], [2.54, 13.5, 18.29], [0.06, 1.48, 18.29], [3.09, 8.82, 18.44], [4.72, 6.16, 18.44], [4.56, 11.34, 18.69], [3.25, 3.64, 18.69], [1.04, 12.51, 18.97], [1.56, 2.47, 18.97], [1.3, 7.49, 19.19], [3.9, 0.0, 19.48], [3.64, 9.96, 19.69], [4.16, 5.02, 19.69], [1.96, 11.13, 19.98], [0.65, 3.85, 19.98], [0.49, 13.65, 20.23], [2.11, 1.33, 20.23], [5.15, 8.97, 20.38], [2.66, 6.01, 20.38], [0.04, 6.0, 21.19], [2.55, 8.98, 21.16], [4.7, 1.28, 21.39], [3.11, 13.63, 21.26], [3.23, 3.83, 21.53], [4.59, 11.16, 21.55], [1.56, 5.03, 21.83], [1.06, 10.02, 21.83], [1.35, 14.94, 22.06], [3.91, 7.54, 22.41], [4.09, 2.46, 22.58], [3.67, 12.55, 22.56], [0.61, 3.64, 22.88], [2.02, 11.34, 22.88], [2.11, 6.2, 23.05], [0.47, 8.86, 23.04], [2.56, 1.57, 23.28], [5.14, 13.55, 23.24], [2.51, 13.61, 23.92], [5.16, 1.57, 24.18], [3.12, 8.83, 24.25], [4.75, 6.19, 24.36], [4.71, 11.38, 24.47], [3.02, 3.85, 24.29], [1.07, 12.57, 24.75], [1.4, 2.68, 24.71], [1.27, 7.63, 24.79], [3.84, 14.89, 25.25], [3.9, 9.87, 25.51], [3.96, 4.99, 25.45], [2.38, 11.59, 25.91], [0.39, 3.89, 25.71], [0.43, 13.7, 25.91], [2.4, 1.76, 26.0], [0.17, 9.07, 26.03], [2.77, 6.55, 26.0], [3.88, 7.05, 44.44], [4.24, 8.55, 44.02], [0.52, 9.13, 43.93], [3.08, 9.56, 43.35], [3.31, 11.27, 43.08], [1.66, 8.75, 42.79], [1.84, 7.05, 42.49], [4.41, 6.41, 41.85], [0.76, 11.24, 41.39], [1.17, 9.54, 41.33], [0.91, 7.05, 39.87], [1.29, 8.74, 39.8], [2.8, 8.96, 39.26], [0.19, 9.54, 38.73], [0.43, 11.24, 38.41], [3.97, 8.75, 38.15], [4.22, 7.05, 37.83], [1.6, 6.46, 37.31], [3.12, 11.24, 36.76], [3.5, 9.55, 36.69], [3.23, 7.05, 35.23], [3.61, 8.74, 35.16], [5.13, 8.96, 34.61], [2.51, 9.54, 34.09], [2.75, 11.24, 33.77], [1.09, 8.75, 33.51], [1.33, 7.05, 33.19], [3.93, 6.46, 32.67], [0.23, 11.25, 32.12], [0.63, 9.55, 32.04], [0.34, 7.06, 30.58], [0.69, 8.77, 30.5], [2.15, 8.99, 29.85], [4.75, 9.57, 29.47], [4.94, 11.26, 29.15], [3.38, 8.78, 28.8], [3.62, 7.07, 28.57], [0.98, 6.41, 27.96], [2.39, 11.22, 27.55], [2.97, 9.62, 27.35], [3.88, 12.04, 44.44], [4.24, 13.54, 44.02], [0.52, 14.12, 43.93], [3.08, 14.55, 43.35], [3.31, 1.28, 43.08], [1.66, 13.74, 42.79], [1.84, 12.04, 42.49], [4.41, 11.41, 41.85], [0.76, 1.25, 41.39], [1.17, 14.53, 41.33], [0.91, 12.04, 39.87], [1.29, 13.73, 39.8], [2.8, 13.95, 39.26], [0.19, 14.54, 38.73], [0.43, 1.25, 38.41], [3.97, 13.74, 38.15], [4.22, 12.04, 37.83], [1.6, 11.45, 37.31], [3.12, 1.25, 36.76], [3.5, 14.54, 36.69], [3.23, 12.04, 35.23], [3.61, 13.74, 35.16], [5.13, 13.95, 34.61], [2.51, 14.54, 34.09], [2.75, 1.25, 33.77], [1.09, 13.74, 33.51], [1.33, 12.04, 33.19], [3.93, 11.45, 32.67], [0.23, 1.25, 32.12], [0.61, 14.54, 32.05], [0.28, 12.05, 30.59], [0.69, 13.74, 30.51], [2.2, 13.94, 29.96], [4.78, 14.54, 29.47], [4.99, 1.24, 29.16], [3.34, 13.78, 28.8], [3.54, 12.06, 28.52], [0.88, 11.48, 28.01], [2.44, 1.17, 27.6], [2.94, 14.6, 27.4], [3.88, 2.05, 44.44], [4.24, 3.56, 44.02], [0.52, 4.13, 43.93], [3.08, 4.56, 43.35], [3.31, 6.28, 43.08], [1.66, 3.76, 42.79], [1.84, 2.05, 42.49], [4.41, 1.42, 41.85], [0.76, 6.24, 41.39], [1.17, 4.55, 41.33], [0.91, 2.05, 39.87], [1.29, 3.75, 39.8], [2.8, 3.96, 39.26], [0.19, 4.55, 38.73], [0.43, 6.25, 38.41], [3.97, 3.75, 38.15], [4.22, 2.06, 37.83], [1.6, 1.47, 37.31], [3.12, 6.25, 36.76], [3.5, 4.55, 36.69], [3.23, 2.05, 35.23], [3.61, 3.75, 35.16], [5.13, 3.96, 34.61], [2.51, 4.55, 34.09], [2.75, 6.25, 33.77], [1.09, 3.75, 33.51], [1.33, 2.06, 33.19], [3.93, 1.47, 32.67], [0.24, 6.25, 32.12], [0.64, 4.56, 32.04], [0.32, 2.06, 30.59], [0.72, 3.75, 30.51], [2.19, 4.01, 29.87], [4.81, 4.56, 29.48], [5.04, 6.25, 29.14], [3.43, 3.75, 28.83], [3.58, 2.06, 28.56], [0.92, 1.52, 28.03], [2.54, 6.17, 27.58], [3.15, 4.59, 27.37]], "largest_force_eV_per_A": 0.052}, "run_times": ["structure search with the learned potential PET-MAD and D3 (246 atoms): 693 s on 16 vCPUs (AMD EPYC).", "r²SCAN+rVV10 potentials and edges of a bulk crystal in our DFT code, 2 runs (10 to 36 atoms): 12 s each on 16 vCPUs (AMD EPYC).", "HSE06 band edges of a bulk crystal in our DFT code (36 atoms): 21 s on 60 vCPUs (AMD EPYC).", "HSE06 band edges of a bulk crystal in our DFT code (10 atoms): 7 s on 16 vCPUs (AMD EPYC).", "r²SCAN+rVV10 relaxation of a slab in our DFT code, 3 runs (120 to 246 atoms): 106 to 1,124 s each on 16 vCPUs (AMD EPYC, Intel Xeon).", "r²SCAN+rVV10 single point of a slab in our DFT code, 3 runs (120 to 246 atoms): 61 to 241 s each on 16 vCPUs (AMD EPYC, Intel Xeon)."]}